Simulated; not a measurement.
{"formula": "Mo3RhB3", "space_group": "Cmcm", "property": "plasma frequency and Fermi velocity", "method": {"name": "r²SCAN", "program": "The DFT code and BoltzTraP2 26.3.1", "known_error": "In our tests on 28 metals, its plasma frequencies missed the measured ones by 13% in the median and were mostly too high, most of all in the magnets Fe and FeSn, at 1.7 and 2.6 times the measured."}, "notes": ["BoltzTraP2 interpolated the bands from 11994 irreducible k-points. The sums over the Fermi surface are at 300 K, without spin–orbit coupling. The plasma frequency is Drude's, unscreened. All electrons are taken to have one mean free path λ, which isn't calculated. Correlations that make electrons heavier are left out."], "values": {"plasma_frequency_eV": 3.52, "rms_fermi_velocity_1e5_m_per_s": 3.36, "resistivity_times_mean_free_path_1e-16_ohm_m2": 14.5, "lowest_plasma_frequency_eV": 2.99, "highest_plasma_frequency_eV": 4.26, "resistivity_times_mean_free_path_along_best_axis_1e-16_ohm_m2": 10.4, "resistivity_times_mean_free_path_along_worst_axis_1e-16_ohm_m2": 19.1}, "structure": {"cell": {"a": 3.185, "b": 8.633, "c": 11.091}, "sites": [["Mo", "4c", 0, 0.0009, 0.25], ["Mo", "8f", 0, 0.2857, 0.1141], ["Rh", "4a", 0, 0, 0], ["B", "4c", 0, 0.7085, 0.25], ["B", "8f", 0, 0.4066, 0.6112]], "relaxed_in": "r²SCAN", "starting_structure": "a guess, made by putting other elements into another crystal's structure, and relaxing or resizing it with learned potentials"}, "ground_state": {"method": "r²SCAN", "program": "dft", "energy_above_hull_meV_per_atom": 29, "magnetic_order": "none"}, "notes_on_the_results": {"notes": ["The plasma frequency is 4.26 eV along c, 3.18 along a and 2.99 along b, with a root mean square of 3.52. On their own k-mesh, these sums have 0.46 states per eV and atom at the Fermi level.", "The resistivity times λ is 10.4 × 10⁻¹⁶ Ω m² along c, 17.1 along a and 19.1 along b, with a harmonic mean of 14.5."]}, "run_times": {"this_property": ["r²SCAN single point with band energies, 24 runs (14 atoms, 288 k-points): from 11 s (bands at 96 k-points) to 32 s (bands at 1,199 k-points) on 16 vCPUs (AMD EPYC), summing to 8.7 min.", "BoltzTraP2, band interpolation and Boltzmann transport, 4 runs (14 atoms, 10 bands): from 3 s (96 irreducible k-points) to 16 s (1,605 irreducible k-points) on 4 vCPUs (AMD EPYC), summing to 27 s.", "BoltzTraP2, band interpolation and Boltzmann transport, 2 runs (14 atoms, 10 bands): 77 s (4,250 irreducible k-points) and 8.7 min (11,994 irreducible k-points) on 32 vCPUs.", "Together these used 7.7 vCPU-hours."]}}